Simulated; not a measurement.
{"film": "amorphous In–Ga–Zn oxide (In:Ga:Zn = 2:1:1)", "defect": "an added N₂ molecule", "series": "N₂ molecules in amorphous In–Ga–Zn oxide (In:Ga:Zn = 2:1:1), from site to site", "method": "Plane-wave PAW DFT in our DFT code, at the one k-point (¼, ¼, ¼) and at the film's own fixed lattice. r²SCAN found the structures, with the middle of a smooth cutoff at 330 eV in the searches and then at 540 eV. HSE06, DD-PBE0 and HISS are single points at those structures, at 510 eV. DD-PBE0 has 1/ε∞ = 0.267 of exact exchange, by the film's calculated ε∞, and HISS is a double range-separated hybrid. An even number of electrons was relaxed without spin, and then tested for a lower magnetic state in r²SCAN, but not in the hybrids. \"HSE06, relaxed\" is no single point, but has each structure converged again in HSE06. At each charge DFT relaxed starting structures about the site. Where a first round of those gave a form of the wanted sort, with an even number of electrons, a learned potential proposed more. The lowest form of that sort was taken, which needn't be the lowest in the cell. Where hops were searched, it then settled, step by step, into any lower minimum that it reaches with its charge kept, either over less than 0.2 eV or, if that minimum is no hop away, by a way no higher than its lowest hop. The film wasn't annealed about it. Only whole, neutral N₂ was searched. The first starts lay within about 3.5 Å of the chosen O, and were followed wherever they relaxed to. No dispersion correction was added, which would lower a molecule's energy in the film. Its turning and rattling are treated as harmonic vibrations, which is crude in a wide void. A hop moves the defect by over 1.5 Å, or changes which anions are bonded to each other. It keeps its charge all the way, and in r²SCAN has a barrier back of at least 0.15 eV. Ways on which the charge leaves for a band weren't aimed at, and don't count. A hop may only cross the void that it's in, and leaving that can take several times as much, so the lowest doesn't show how mobile it is. It starts beside its cell's widest void, so the barriers to leaving that are probably higher than those between narrower places. A hop's barrier is r²SCAN's highest saddle over the start, with no zero-point energy or correction for images. Where it has several, those within 0.1 eV of that one were tested too, and some lower ones, as where its prefactor is large. Its rate adds the waiting time over any of them that lengthens the wait by a quarter or more in some method. An untested one may still be the slowest. A rate is along that one way, and counts no time in any minimum but the start. A hop's end may fall further. A single hop may be undone, so these aren't the activation energies of diffusion. Climbing-image nudged elastic bands (NEBs) ran towards the likeliest neighbouring minima. A saddle was sought at each hump, and any that converged was relaxed down both sides, until saddles, or NEBs with no hump, joined the two ends, or a few rounds had run. The lowest hops found are given, with each sort of end in turn. Rates are from harmonic transition-state theory with quantum modes and no thermal expansion, times Skodje and Truhlar's tunnelling factor for a parabolic barrier. A prefactor is one saddle's rate divided by exp(−barrier/kT), so it includes the zero-point energy, which the barrier leaves out. Every method's rate has r²SCAN's prefactor, in which any other mode within 15 cm⁻¹ of zero counts as 15. The modes are the whole cell's, at the lower cutoff. Structures and charges are r²SCAN's. A way that was still unjoined after a few rounds of NEBs was dropped, unless those put it under every joined hop, in which case more were run. In, Ga and Zn count as bonded to O, F or N within 2.65, 2.35 and 2.5 Å, and to Cl within 0.35 more. Two anions are bonded within 2.1 Å, or 2.3 with Cl. A metal's count of O leaves out an added O₂. Its bond to O is broken or made if it passes that length by 0.15 Å on both sides.", "film's_making": "The film is modelled by 8 cubic, periodic and stoichiometric cells of 171 atoms, with no surface and no hydrogen of their own. A learned potential cooled each from a melt, at 10 K/ps from 1,900 to 700 K, at no pressure. r²SCAN relaxed the cells to zero pressure, though a cube keeps a shear stress of about 1 GPa, and aged them: it put a vacancy (neutral, and +2) or a proton at each O, or a hydride beside each metal atom, relaxed, undid that and relaxed again, and kept any form that was over 0.04 eV lower with no O–O or metal–metal bond. A wider search can still find lower ones. A sputtered or ALD film isn't made so, and its structure may differ.", "known_errors": "At 14 sites of seven such defects in two compositions, r²SCAN's search was repeated with about twice the starts and paths. Two, of F and Cl in an O's place, found lower starts and hadn't ended. Of the others' 14 lowest barriers, eight stayed within 0.05 eV, and six fell, by 3 to 23%, so a lower hop is often missed. Converged again in cells four times as large, in r²SCAN at the lower cutoff, 13 barriers moved by 0.06 eV (root mean square; 4% of their mean), and one of them by about 20%. Another, which moves 26 atoms, didn't converge there. At the same structures, 94 r²SCAN barriers, none of them O₂'s, differed in VASP by 0.05 eV (root mean square; 4% of their mean), and the oxide ion's by 9%. Against the RPA at the same structures, 131 barriers of F, Cl, N₂ and the oxide ion differed by 8% in r²SCAN, 4% in HSE06, 5% in DD-PBE0 and 14% in HISS (root mean squares, over their mean of 1.3 eV). These defects' prefactors weren't tested, and nor was the harmonic approximation.", "lab_check": "We know of no measured barrier or rate that is surely this defect's, so these values are unchecked.", "cell": {"atoms": "In36 Ga18 Zn18 O99", "side_Å": 13.0, "film's_density_g/cm³": 6.1}, "site": "cell 4, site 163, an O that was chosen beside its cell's widest void", "charges": [{"charge": "0", "start": {"it_is": "an N₂ molecule", "bonds": ["N–N at 1.097 Å"], "its_anions": [{"atom": "N", "its_metals_(and_how_many_O_each_has)": "none", "Bader_charge_e": -0.06}, {"atom": "N", "its_metals_(and_how_many_O_each_has)": "none", "Bader_charge_e": -0.03}]}, "search": "12 relaxations at neighbouring places, 8 NEBs and 4 saddles, some of which may be the same", "hops": [{"hop": "N₂ moves to another place", "its_move_Å": 3.44, "saddles_on_the_way": 1, "film's_change": {"furthest_move": "N by 3.58 Å", "move_over_0.5_Å": "2 N and 4 O", "bonds_broken": "2 In–O", "bonds_made": "3 In–O"}, "saddle": {"its_unstable_mode_moves_most": "N", "bonds": ["N–N at 1.095 Å"], "its_anions": [{"atom": "N", "its_metals_(and_how_many_O_each_has)": "In at 2.49 Å (5 O)", "Bader_charge_e": -0.14}, {"atom": "N", "its_metals_(and_how_many_O_each_has)": "none", "Bader_charge_e": 0.07}], "atoms_within_3.5_Å_of_the_moving_N_xyz": "N 0.00 0.00 0.00; N -0.14 0.50 0.96; O 1.95 -1.00 1.04; O -1.78 1.64 -0.25; In 1.79 -1.17 -1.26; O -1.43 -1.14 2.37; O 0.93 1.80 -2.25; O 0.48 -2.86 -0.96; In 0.53 -1.93 2.36; In 2.08 2.30 -0.56; O 1.96 2.11 1.53; O 0.51 -1.15 -3.03; In -0.80 2.74 -1.64; O 3.10 0.47 -1.17; In -3.14 0.47 -1.32", "imaginary_wavenumber_cm⁻¹": 69}, "end": {"it_is": "an N₂ molecule", "bonds": ["N–N at 1.096 Å"], "its_anions": [{"atom": "N", "its_metals_(and_how_many_O_each_has)": "none", "Bader_charge_e": -0.02}, {"atom": "N", "its_metals_(and_how_many_O_each_has)": "none", "Bader_charge_e": -0.09}]}, "end_over_the_start_eV": {"r²SCAN": 0.25, "HSE06": 0.37, "DD-PBE0": 0.39, "HISS": 0.56, "HSE06, relaxed": 0.33}, "barrier_eV": {"r²SCAN": 0.88, "HSE06": 0.85, "DD-PBE0": 0.85, "HISS": 0.85, "HSE06, relaxed": 0.83}, "barrier's_range_across_methods": {"eV": 0.05, "percent_of_their_mean": 6}, "zero-point_change_eV": 0.0, "rates": {"100 °C": {"prefactor_THz": 9.8, "log10_of_the_rate_per_second": {"r²SCAN": 1.1, "HSE06": 1.5, "DD-PBE0": 1.5, "HISS": 1.5, "HSE06, relaxed": 1.8}, "range_in_decades": 0.7}, "250 °C": {"prefactor_THz": 11.0, "log10_of_the_rate_per_second": {"r²SCAN": 4.6, "HSE06": 4.8, "DD-PBE0": 4.9, "HISS": 4.9, "HSE06, relaxed": 5.1}, "range_in_decades": 0.5}, "400 °C": {"prefactor_THz": 11.0, "log10_of_the_rate_per_second": {"r²SCAN": 6.5, "HSE06": 6.7, "DD-PBE0": 6.7, "HISS": 6.7, "HSE06, relaxed": 6.9}, "range_in_decades": 0.4}}}], "barriers_of_the_other_hops_that_were_found,_in_r²SCAN_at_the_lower_cutoff_eV": [0.89]}], "note_on_the_runs": "A run of rough relaxations has up to four, with the time of all and the steps of the longest.", "run_times": ["rough r²SCAN relaxations of a search, in our DFT code, 3 runs (173 atoms): 691 to 855 s each on 4 vCPUs (AMD EPYC, Intel Xeon).", "rough r²SCAN bands, with their saddles and descents, in our DFT code, 8 runs (173 atoms): 674 to 4,591 s each on 4 vCPUs (AMD EPYC, AMD EPYC 9755, Intel Xeon).", "r²SCAN saddle search and single point, in our DFT code (173 atoms): 394 s on 8 vCPUs (AMD EPYC 9755).", "single points in HSE06, DD-PBE0, HISS, with the search for lower states, in our DFT code, 2 runs (173 atoms): 44 to 45 s each on one H100.", "HSE06 saddle search and single point, in our DFT code (173 atoms): 54 s on one H100.", "r²SCAN relaxation and single point, in our DFT code (173 atoms): 338 s on 8 vCPUs (AMD EPYC 9755).", "HSE06 relaxation and single point, in our DFT code (173 atoms): 35 s on one H100.", "the whole cell's rough r²SCAN force constants, by finite differences, in our DFT code, 2 runs (173 atoms): 231 to 309 s each on one H100."]}